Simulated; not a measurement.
{"formula": "FrNdCdSe3", "space_group": "Cmcm", "property": "effective masses", "method": {"name": "r²SCAN+rVV10 without spin–orbit coupling or phonons, as the bare bands' conductivity masses, averaged over each edge's carriers at 300 K", "program": "Our DFT code and BoltzTraP2 26.3.1", "known_error": "We have no test with 4f electrons in the core, and in our tests against HSE06 with spin–orbit coupling, r²SCAN's mean masses were 8% off for the electrons of 12 semiconductors and 13% off for the holes of nine, which were mostly too light."}, "notes": ["A carrier's mass is the harmonic mean over directions.", "The distance to the next band is the least at one k-point, among the states within 0.1 eV of the edge.", "Spin–orbit coupling on its heavy atoms can change the masses markedly.", "Real 4f levels, which are left out, can lie within the gap, and then take the place of a band edge.", "The remaining notes are on the crystal's structure and ground state.", "Nearly all the compounds of Fr from which the hull is built are copies of like elements' compounds, so a missing competing phase is likelier than usual.", "Nd is calculated as trivalent, with its 4f electrons held in the core, so their moment and levels are left out. Its PAW file is pslibrary's, regenerated with an added f projector that was set by agreement with VASP.", "The gap in r²SCAN+rVV10 is usually too narrow, but the 4f levels that are left out, above all Pr's and Tb's, can really lie inside a wide gap, and make the real one narrower still.", "With spin–orbit coupling a gap in r²SCAN+rVV10 is usually too narrow, so it needn't be nearer the real one than the gap without.", "The ground state's values with spin–orbit coupling are our DFT code's without it, plus the changes that VASP finds in r²SCAN, since our DFT code can't add it with our PAW files that hold 4f electrons in the core."], "caution": "The crystal's structure or ground state is in some doubt; see the notes after the results.", "values": {"electron_mass_mₑ": 0.28, "electron_masses_by_direction_mₑ": {"along c": 0.26, "along a": 0.27, "along b": 0.34}, "electron_density_of_states_mass_mₑ": 0.27, "effective_density_of_conduction_states_at_300_K_per_cm3": 3.5e+18, "conduction_bottom_at": "Γ", "distance_to_the_next_conduction_band_eV": 0.28, "hole_mass_mₑ": 0.99, "hole_masses_by_direction_mₑ": {"along a": 0.44, "along c": 2.4, "along b": 2.9}, "hole_density_of_states_mass_mₑ": 1.4, "effective_density_of_valence_states_at_300_K_per_cm3": 4.4e+19, "valence_top_at": "Γ", "distance_to_the_next_valence_band_eV": 0.0}, "structure": {"cell": {"a": 4.355, "b": 16.097, "c": 11.362}, "sites": [["Fr", "4c", 0, 0.2581, 0.25], ["Nd", "4a", 0, 0, 0], ["Cd", "4c", 0, 0.5417, 0.25], ["Se", "4c", 0, 0.9419, 0.25], ["Se", "8f", 0, 0.3783, 0.5504]], "relaxed_in": "r²SCAN+rVV10", "starting_structure": "a guess, made by putting other elements into another crystal's structure, with its cell estimated from like compounds, by learned potentials and a fit to DFT's volumes"}, "ground_state": {"method": "r²SCAN+rVV10", "program": "our DFT code", "energy_above_hull_meV_per_atom": 0, "magnetic_order_without_4f_moments": "none"}, "notes_on_the_results": {"notes": ["The remaining notes are on the crystal's structure and ground state.", "The ground state's band edges weren't searched for again with spin–orbit coupling, so its gap with that may be too wide."]}, "run_times": {"this_property": ["Our DFT code, r²SCAN+rVV10 single point with band energies, 6 runs (12 atoms, 24 k-points): from 9 s (bands at 34 k-points) to 80 s (bands at 320 k-points) on 16 vCPUs, summing to 5.1 min.", "BoltzTraP2, band interpolation and Boltzmann transport (12 atoms, 7 bands, 589 irreducible k-points): 11 s on 4 vCPUs (Intel Xeon).", "Together these used 82 vCPU-minutes."]}}